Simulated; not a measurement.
{"formula": "La6CoBr10", "space_group": "P-1", "property": "effective masses", "method": {"name": "r²SCAN+rVV10 without spin–orbit coupling or phonons, as the bare bands' conductivity masses, averaged over each edge's carriers at 300 K", "program": "The DFT code and BoltzTraP2 26.3.1"}, "notes": ["A carrier's mass is the harmonic mean over directions.", "The distance to the next band is the least at one k-point, among the states within 0.1 eV of the edge.", "The moments are held in their order, which a real crystal may have lost at 300 K. Another order, even of nearly the same energy, can halve or double a heavy mass.", "The remaining notes are on the crystal's structure and ground state.", "Without a U, the gap in r²SCAN+rVV10 of a compound with moments on an open d shell can be several times too narrow.", "r²SCAN+rVV10 can choose the wrong magnetic order, or give one to a crystal that really has none."], "caution": "Some of these results are doubtful; see the notes after them.", "values": {"electron_mass_mₑ": 12, "electron_masses_by_direction_mₑ": {"at 21° from a": 8.2, "at 12° from the normal to the ab plane": 13, "at 19° from [110]": 16}, "electron_density_of_states_mass_mₑ": 8.3, "effective_density_of_conduction_states_at_300_K_per_cm3": 6e+20, "distance_to_the_next_conduction_band_of_its_spin_eV": 0.0, "hole_mass_mₑ": 12, "hole_masses_by_direction_mₑ": {"at 11° from [110]": 9.1, "at 13° from [1−10]": 11, "at 13° from the normal to the ab plane": 20}, "hole_density_of_states_mass_mₑ": 5.2, "effective_density_of_valence_states_at_300_K_per_cm3": 3e+20, "distance_to_the_next_valence_band_of_its_spin_eV": 0.2}, "structure": {"cell": {"a": 7.826, "b": 9.055, "c": 9.848, "alpha": 118.83, "beta": 106.77, "gamma": 98.65}, "sites": [["La", "2i", -0.0032, 0.8441, 0.6545], ["La", "2i", 0.1153, 0.7681, 0.0349], ["La", "2i", 0.3929, 0.2506, 0.1769], ["Co", "1a", 0, 0, 0], ["Br", "2i", 0.128, 0.8703, 0.3828], ["Br", "2i", 0.1632, 0.5759, 0.7019], ["Br", "2i", 0.2669, 0.4646, 0.039], ["Br", "2i", 0.4367, 0.3115, 0.5152], ["Br", "2i", 0.4446, 0.0525, 0.8324]], "relaxed_in": "r²SCAN+rVV10", "starting_structure": "a guess, made by putting other elements into another crystal's structure, and relaxing or resizing it with learned potentials"}, "ground_state": {"method": "r²SCAN+rVV10", "program": "dft", "energy_above_hull_meV_per_atom": 12, "magnetic_order": "antiferromagnetic", "kind_of_order_is_decided_in_this_method": false}, "notes_on_the_results": {"notes": ["The gap of these bands, 0.47 eV, is well under HSE06's, 0.85, but HSE06 can overstate the gaps of such compounds, so either may be the nearer.", "The real crystal may be a metal, without these band edges.", "The magnetic cell is twice as large as the crystal's primitive cell. That folds the bands, so the next band can be the same one, brought from another wavevector.", "The remaining notes are on the crystal's structure and ground state.", "The crystal's relaxation moved far from the starting structure.", "The magnetic order is undecided, since the lowest states are too close to rank with confidence. The spins lie 7.8 Å or more apart and hardly couple, so they would be paramagnetic at all but the lowest temperatures.", "The gap depends on the order: in r²SCAN+rVV10 and on the same k-points, another state, with a net moment of 1.0 μB per formula unit, has a gap that is 0.08 eV narrower."], "on_the_method": {"known_error": "We have no test on magnets or on bands as narrow as its electrons' and holes', whose masses depend strongly on the functional, and whose real carriers often hop as small polarons."}}, "run_times": {"this_property": ["r²SCAN+rVV10 single point with band energies, 6 runs (34 atoms, 40 k-points, spin-polarised): from 2.5 min (bands at 31 k-points) to 12 min (bands at 320 k-points) on 16 vCPUs (Intel Xeon), summing to 34 min.", "BoltzTraP2, band interpolation and Boltzmann transport (34 atoms, 24 bands, 255 irreducible k-points): 5 s on 4 vCPUs (Intel Xeon).", "Together these used 9.2 vCPU-hours."]}}